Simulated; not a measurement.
{"formula": "La3MgAlTe7", "space_group": "P6_3", "property": "Bader charges", "method": {"name": "r²SCAN+rVV10, with Bader's analysis of the density", "program": "our DFT code", "known_error": "In our tests on over 100 crystals, our DFT code's and VASP's mean charges of an element differed by 0.01 e in the median, and by about 0.3 e at most, in perchlorates, where our DFT code's match a calculation with all the electrons."}, "notes": ["Sites are numbered by element in the order of the structure's list, and are given only where an element's atoms differ by 0.05 e or more.", "A Bader charge is not an oxidation state: in a salt it's usually smaller, and in an alloy it also counts how the atoms share the space.", "Our own script averages the atoms' charges, and gives any maximum of the density on a bond between two like atoms of a non-metal or metalloid to those atoms.", "The values leave out spin–orbit coupling.", "The remaining notes are on the crystal's structure and ground state.", "The gap in r²SCAN+rVV10 is typically 20 to 30% too narrow, by our tests.", "With spin–orbit coupling a gap in r²SCAN+rVV10 is usually too narrow, so it needn't be nearer the real one than the gap without."], "caution": "The crystal's structure or ground state is in some doubt; see the notes after the results.", "values": {"mean_charges_e": {"La": 1.75, "Mg": 1.64, "Al": 2.01, "Te": -1.27}, "charges_of_unlike_sites_e": {"Te1": -1.23, "Te2": -1.34, "Te3": -1.21}, "mean_basin_volumes_Å3": {"La": 23.5, "Mg": 6.5, "Al": 7.8, "Te": 42.5}}, "structure": {"cell": {"a": 11.243, "c": 6.983}, "sites": [["La", "6c", 0.1565, 0.3762, 0], ["Mg", "2a", 0, 0, 0.3038], ["Al", "2b", "1/3", "2/3", 0.4111], ["Te", "2b", "1/3", "2/3", 0.7827], ["Te", "6c", 0.1051, 0.2469, 0.5631], ["Te", "6c", 0.0862, 0.565, 0.2707]], "relaxed_in": "r²SCAN+rVV10", "starting_structure": "a guess, made by putting other elements into another crystal's structure, and relaxing or resizing it with learned potentials"}, "ground_state": {"method": "r²SCAN+rVV10", "program": "our DFT code", "energy_above_hull_meV_per_atom": 0, "magnetic_order": "none"}, "notes_on_the_results": {"notes": ["The remaining notes are on the crystal's structure and ground state.", "The ground state's band edges weren't searched for again with spin–orbit coupling, so its gap with that may be too wide."]}, "run_times": {"this_property": ["Our DFT code, r²SCAN+rVV10 single point with Bader charges (24 atoms, 96 k-points): 41 s on 16 vCPUs (AMD EPYC)."]}}